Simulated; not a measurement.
{"property": "structure and energy of a dislocation's core", "host": "BP", "host_structure": "zinc-blende", "dislocation": "Frank partial of interstitial type", "burgers_vector": "1/3⟨111⟩, 2.62 Å long", "line": "⟨110⟩", "fault_plane": "{111}", "form": "5/7 ring, with every atom fourfold (rings as seen along the line)", "series": "The Frank partial of interstitial type by host and by form, and the dislocations of BP.", "cell": "A periodic cell of 312 atoms, 6.4 Å long along the line, has two straight dislocations of opposite sign, joined by a ribbon of extrinsic stacking fault. Each lies 16 Å from the nearest other, and the cell was strained to cancel its mean stress, except along the line. The two cores are chemically unlike, and can carry opposite charges, which shifts each one's electrostatic potential.", "method": "Plane-wave PAW DFT, at 0 K, with no vibrations or spin–orbit coupling. Every run has a cutoff of 330 eV (the middle of its fade, and below the program's default for many elements) and Gaussian smearing of 0.01 eV. r²SCAN relaxed the structures, at its own lattice. The values in HSE06 and a dielectric-dependent r²SCAN hybrid (11.4% exact exchange, which is 1/ε∞ in r²SCAN) are single points on those. Each supercell's energy follows the DFT code's search for lower electronic states, magnetic ones included. Forces are under 0.005 eV/Å on a 1×1×2 k-mesh that is shifted by a quarter step. The final energies and bands are on Γ-centred meshes, of 1×1×6 in r²SCAN, and 1×1×4 in HSE06 and the dielectric-dependent r²SCAN hybrid.", "search": "Classical potentials, fitted to other crystals of this sort or to this one, relaxed 7854 starts from elasticity, some after heating. DFT relaxed 3 of their low or well-known forms. The learned potential PET-MAD then relaxed 320 random leaps from the lowest, and DFT relaxed 2 of its other forms. Only neutral, stoichiometric cells of this period were tried.", "definition": "Energies are for each Å of one dislocation, as the mean of the two. The excess is over the same atoms in the perfect crystal, and depends on this cell. The core's energy is that less the array's anisotropic elastic energy and the fault's, such that a lone dipole of width d along x has 2 E_core + 2 K ln(d/b) + γd. So it depends on the choice of b as the core's radius. The excess volume is the cell's over the crystal's for the same atoms, at the crystal's length along the line. Forms are compared by the core's energy, with r²SCAN's elastic and fault energies in every method.", "known_errors": "This kind of calculation missed its check against measurements. Only 4 of 11 HSE06 level depths were within a factor of 1.5 (median error 61%), and those of partials in CdTe, ZnSe and GaN, which charge each other in these cells, were 680–850% too deep. r²SCAN matched 9 of 11 imaged forms, no better than guessing, missing AlN's edge and GaN's mixed core. Two spacings in CdTe were 1% and 11% too wide. Energies and bond lengths are unchecked. For the lowest forms of 12 partials and Lomer dislocations, a cell with 1.8 times the atoms changed the core's energy by 0.005 eV/Å (2%) on average, and the array's HSE06 gap by 0.05 eV (5%). Split and metallic cores can change several times as much. In 19 random cases, twice as many leaps from another seed found a lower form twice, by up to 0.015 eV/Å (4%), and once missed the first search's, by 0.07 eV/Å (12%). In 58 tests of r²SCAN, PBEsol and RPBE on small cells, these settings gave forces within 0.5% of those at 600 eV with the default cores.", "doubts": ["Some of these results are doubtful; see the notes after them."], "excess_energy_eV_per_ang": {"r²SCAN": 2.252, "HSE06": 2.294, "dielectric-dependent r²SCAN hybrid": 2.324}, "agreement": "They span 0.072 eV/Å, or 3% of their mean size.", "in_r²SCAN": {"core_energy_eV_per_ang": 1.767, "elastic_energy_eV_per_ang": 0.463, "prefactor_K_eV_per_ang": 0.687, "fault_energy_mJ_per_m2": 45, "excess_volume_ang3_per_ang": 2.0, "crystal": {"lattice_ang": {"a": 4.536}, "stiffness_GPa": {"C11": 362, "C12": 73, "C44": 198}}}, "forms": {"energy_over_r²SCAN's_lowest_form_eV_per_ang": {"B core: a bonding that a classical potential proposed; P core: 5/7 ring, with every atom fourfold (rings as seen along the line)": {"r²SCAN": 0.0, "HSE06": 0.0, "dielectric-dependent r²SCAN hybrid": 0.0}, "5/7 ring, with every atom fourfold (rings as seen along the line)": {"r²SCAN": 0.03, "HSE06": 0.034, "dielectric-dependent r²SCAN hybrid": 0.034}}, "agreement": "No method puts another form more than 0.005 eV/Å below r²SCAN's lowest."}, "Kohn_Sham_levels": {"about": "In eV above the perfect crystal's valence edge, as the potential at the atoms farthest from the cores places it, and at the mesh's k-points. They include the shifts from the array's strain and its fault. Where has_gap is false, bands overlap or are partly filled. bands has up to four filled and four empty ones that reach into the gap (in a magnetic cell each is one spin's), each as its lowest and highest level, its filling, and at its end nearest mid-gap its shares within 2.3 bonds of the B core and the P core (where an even spread gives 0.11).", "r²SCAN": {"crystal's_gap": 1.42, "highest_filled_level": 0.51, "lowest_empty_level": 0.51, "has_gap": false}, "HSE06": {"crystal's_gap": 1.96, "highest_filled_level": 0.59, "lowest_empty_level": 0.97, "has_gap": true, "bands": [[-0.47, 0.06, 1.0, 0.21, 0.02], [-0.47, 0.12, 1.0, 0.3, 0.05], [0.0, 0.36, 1.0, 0.87, 0.0], [0.36, 0.59, 1.0, 0.0, 0.87], [0.97, 1.28, 0.0, 0.87, 0.0], [1.28, 1.74, 0.0, 0.0, 0.87], [1.66, 2.34, 0.0, 0.0, 0.76]]}, "dielectric-dependent r²SCAN hybrid": {"crystal's_gap": 2.0, "highest_filled_level": 0.5, "lowest_empty_level": 1.06, "has_gap": true}}, "structure_in_r²SCAN": {"about": "z is along the line, and y normal to {111}. The atoms nearest to a core are given as element, x, y and z in Å from its middle, and Löwdin charge in e (less the cell's mean). Atoms count as bonded within 1.2 times the crystal's bond, and like ones that share no unlike neighbour within 1.22 times their covalent radii's sum and 1.4 bonds (1.5 if both lack a neighbour). A core is named after the element of most of its oddly bonded atoms.", "cell_ang": [[16.75, -16.98, 0.02], [16.9, 16.98, -0.05], [0.0, 0.0, 6.42]], "B core": {"period_ang": 3.21, "in_6.42_ang_of_line": {"rings_of_3_4_5_or_7_atoms": {"5": 4, "7": 6}, "atoms_without_their_four_usual_neighbours": {"B bonded to 2 B and 2 P": 4}}, "shortest_and_longest_bonds_ang": {"B–P": [1.86, 2.18], "B–B": [1.86, 1.88]}, "least_and_greatest_bond_angle_deg": [87, 133], "least_and_greatest_Voronoi_volume_percent_over_the_crystal's": [-13.8, 13.0], "electron's_potential_energy_around_it_over_the_far_atoms'_eV": 0.18, "atoms": ["B 0.08 -0.02 6.00 -0.40", "B 0.08 -0.02 2.79 -0.40", "B 0.43 0.88 4.39 -0.46", "B 0.43 0.88 1.18 -0.46", "P -1.61 -0.76 2.01 0.61", "P -1.61 -0.76 5.21 0.61", "P 1.38 -1.54 3.07 0.63", "P 1.38 -1.54 6.28 0.63", "P 2.31 0.70 1.44 0.77", "P 2.31 0.70 4.65 0.77", "B -2.54 0.03 3.54 -0.52", "B -2.54 0.03 0.34 -0.52", "B 2.37 -1.16 1.47 -0.70", "B 2.37 -1.16 4.68 -0.70", "P 0.28 2.79 4.70 0.64", "P 0.28 2.79 1.49 0.64", "B -1.62 -2.86 4.99 -0.58", "B -1.62 -2.86 1.78 -0.58", "P -2.48 2.19 3.29 0.54", "P -2.48 2.19 0.09 0.54", "B -0.71 3.28 3.13 -0.59", "B -0.71 3.28 6.34 -0.59", "B 3.13 1.36 6.26 -0.72", "B 3.13 1.36 3.05 -0.72", "B 1.16 -3.45 6.41 -0.65", "B 1.16 -3.45 3.20 -0.65"]}, "P core": {"period_ang": 3.21, "in_6.42_ang_of_line": {"rings_of_3_4_5_or_7_atoms": {"5": 4, "7": 6}, "atoms_without_their_four_usual_neighbours": {"P bonded to 2 B and 2 P": 4}}, "shortest_and_longest_bonds_ang": {"B–P": [1.86, 2.24], "P–P": [2.14, 2.35]}, "least_and_greatest_bond_angle_deg": [83, 141], "least_and_greatest_Voronoi_volume_percent_over_the_crystal's": [-13.3, 17.9], "electron's_potential_energy_around_it_over_the_far_atoms'_eV": -0.17, "atoms": ["P -0.90 0.74 2.84 0.38", "P -0.90 0.74 6.04 0.38", "B 0.80 1.29 1.87 -0.61", "B 0.80 1.29 5.07 -0.61", "P -1.62 -0.65 4.59 0.46", "P -1.62 -0.66 1.38 0.46", "P 1.69 0.45 3.43 0.55", "P 1.69 0.45 0.22 0.55", "B 1.54 -1.77 0.07 -0.55", "B 1.54 -1.77 3.28 -0.55", "B -1.30 -2.51 4.81 -0.66", "B -1.30 -2.51 1.60 -0.66", "P -0.26 -2.90 0.00 0.61", "P -0.26 -2.90 3.21 0.61", "B -2.42 1.97 6.24 -0.69", "B -2.42 1.97 3.03 -0.69", "P 0.72 3.32 1.70 0.59", "P 0.72 3.33 4.91 0.59", "B -3.45 -0.32 4.67 -0.73", "B -3.45 -0.32 1.46 -0.73", "P 2.52 -2.40 1.67 0.59", "P 2.52 -2.40 4.88 0.59", "B 3.58 1.05 3.35 -0.62", "B 3.58 1.05 0.14 -0.62"]}}, "notes_on_the_results": {"doubts": ["In r²SCAN this cell has little or no gap, so its energy and structure may depend on the few k-points along the line, and a hybrid's gap or moments there can be false.", "The DFT code warned of gap_may_close in HSE06 and the dielectric-dependent r²SCAN hybrid."]}, "run_times": ["r²SCAN relaxations of a clean dipole's atoms and cell, in the DFT code, 4 runs (312 atoms): 637 to 1,978 s each on 8 vCPUs (AMD EPYC).", "r²SCAN band edges of a clean dipole, in the DFT code, 2 runs (312 atoms): 41 to 136 s each on 16 vCPUs (AMD EPYC).", "r²SCAN band edges of a clean dipole, in the DFT code (312 atoms): 55 s on one H200.", "r²SCAN single point of a clean dipole, with a search for lower electronic states, in the DFT code (312 atoms): 293 s on 16 vCPUs (AMD EPYC).", "HSE06 single point of a clean dipole, with a search for lower electronic states, in the DFT code (312 atoms): 22 s on one H200.", "dielectric-dependent r²SCAN hybrid single point of a clean dipole, with a search for lower electronic states, in the DFT code (312 atoms): 34 s on one H200.", "r²SCAN relaxations of the stacking fault alone, in the DFT code (14 atoms): 24 s on 8 vCPUs (AMD EPYC).", "a search for other forms of the cores, with the learned potential PET-MAD, 2 runs (312 atoms): 479 to 576 s each on 16 vCPUs (AMD EPYC, Intel Xeon).", "r²SCAN single point of the perfect supercell, with a search for lower electronic states, in the DFT code (288 atoms): 88 s on 16 vCPUs (AMD EPYC).", "HSE06 single point of the perfect supercell, with a search for lower electronic states, in the DFT code (288 atoms): 17 s on one H200.", "dielectric-dependent r²SCAN hybrid single point of the perfect supercell, with a search for lower electronic states, in the DFT code (288 atoms): 36 s on one H100."]}